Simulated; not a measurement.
{"property": "nucleation of a metal on a surface: a small cluster, flat against heaped", "metal": "In", "atoms": 5, "substrate": "bare InP(110)", "series": ["In clusters on bare InP(110), by the number of atoms", "Clusters of 5 atoms on bare InP(110), by the metal", "Clusters of 5 In atoms, by the substrate"], "slab": "The slab was cut from the bulk crystal, with 5 atomic layers and a bare, relaxed back. The lowest 2 are held. Its cell has 60 atoms.", "method": "Plane-wave PAW DFT, with a dipole correction, a 2×2 k-mesh shifted off Γ and 0.03 eV of Gaussian smearing, from which the energies are extrapolated to none. r²SCAN+rVV10 (cutoff 450 eV) chose the structures. PBEsol (420 eV) and rev-vdW-DF2 (420 eV) relaxed those again wherever they give a value, with no wider search. All are on r²SCAN+rVV10's lattice. In the DFT code each final energy had a search for lower electronic states with collinear spins, which doesn't try every magnetic order. There is no spin–orbit, zero-point or thermal term, and no vibrations were calculated. The free atom is in each method's lowest state, which needn't be the real atom's.", "search": "The learned potentials PET-MAD-S v1.6.0 and PET-OMat-S v1.0.0 (with D3) and a third one relaxed 530 random, grown and altered starts, and any that split or came within 4.3 Å of its periodic image was dropped. r²SCAN+rVV10 at 450 eV on a 1×1 k-mesh shifted off Γ began to relax 22 of their low structures, and went on with 3, of which 2 had the full settings. A potential also chose some of the relaxations' steps, but every structure here ends on DFT's own forces (at most 0.06 eV/Å, or 0.08 in the other relaxed methods).", "definitions": "A cluster is heaped if an atom sits on top of others, or stands over 1.2 Å above one and clearly further from the slab, so an upright one counts. Any other is called flat, and can be tilted, puckered or even three-dimensional. Either may be a saddle. One under which a bond of the slab has parted counts apart, as reacted. Reactions, alloying and defects weren't searched for. But for their difference, the energies are of the lower of flat and heaped, and a positive binding is a gain.", "known_errors": "This method missed our own marks against measurements. In r²SCAN+rVV10, dimers' binding on metals had a median error of 47% (0.09 eV; always guessing the measured median gives 34%), too strong in 6 of 14, with the right sign in 10 of 11 changes over 0.1 eV. Lone atoms' binding, nearly all on metals, had a median error of 26% (0.53 eV; always guessing the measured median gives 15%), too strong in 21 of 26, with the right sign in 48 of 62 changes over 0.1 eV. Whether the flat cluster of six is the lower gave the observed wetting in 50 of 59 pairs, and wrongly said 'wets' in 9 and 'does not wet' in 0, while guessing that metals alone are wetted gets 50. No nitride, silica or passivated face was among these. A search of twice the effort from another seed, on 25 random pairs of this sort, ended over 0.1 eV lower for 8 of 129 structures and as much higher for 1 (by at most 1.2 eV, or 11% of that one's binding against free atoms). It found 6 forms that the first hadn't, and missed 3. With a denser mesh (and a metal one layer thicker) or a wider sheet, the binding per atom of 12 clusters of four against free atoms moved by at most 0.09 eV (2%). Heaped less flat moved by at most 0.11 eV (10% of its mean size), but for one case whose new search missed the lowest heap, by 2.0 eV.", "note": "Its flat form's atoms differ in height by 1.5 Å, so that form isn't a level layer.", "energies_eV": {"heaped less flat, for the whole cluster (positive if flat is lower)": {"r²SCAN+rVV10": 0.62, "PBEsol": 0.54, "rev-vdW-DF2": 0.51}, "binding per atom, against lone adatoms": {"r²SCAN+rVV10": 0.35, "PBEsol": 0.35, "rev-vdW-DF2": 0.28}, "binding of the last atom, against a lone adatom": {"r²SCAN+rVV10": 0.56, "PBEsol": 0.48, "rev-vdW-DF2": 0.27}, "binding per atom, against free atoms": {"r²SCAN+rVV10": 2.47, "PBEsol": 2.48, "rev-vdW-DF2": 2.26}, "binding against two clusters, of 3 and 2 atoms": {"r²SCAN+rVV10": 0.78, "PBEsol": 0.66, "rev-vdW-DF2": 0.57}}, "agreement_on_the_sign": {"heaped less flat, for the whole cluster (positive if flat is lower)": "all 3 methods agree", "binding per atom, against lone adatoms": "all 3 methods agree"}, "structures_in_r²SCAN+rVV10": {"surface_cell_ang": [[12.49, 0.0], [0.0, 11.77]], "flat": {"shape": "three-dimensional", "raised_atoms": 0, "distances_between_neighbours_ang": [2.86, 2.88, 2.93, 3.05, 3.69], "each_atom's_nearest_in_the_slab_ang": ["P 2.79, In 3.07", "P 2.70, In 2.92", "P 2.68, In 2.95", "P 2.72, In 2.92", "In 3.33"], "heights_over_the_clean_slab's_highest_atom_but_H_ang": [2.4, 1.19, 1.11, 1.23, 2.58], "largest_move_of_a_slab_atom_but_H_ang": 0.72, "bader_charge_e": 1.29, "atoms'_Hirshfeld_moments_muB": [0.1, 0.1, 0.2, 0.0, 0.1], "moment_of_the_cell_muB": 1.0, "highest_filled_and_lowest_empty_level_on_the_mesh_from_the_vacuum_eV": [-4.34, -3.97], "binding_within_the_cluster_lifted_off_and_frozen_eV": 5.82, "binding_of_that_frozen_cluster_to_the_slab_eV": 6.52, "distance_to_its_periodic_image_ang": 6.7, "atoms_from_its_middle_ang": ["In -0.73 1.31 0.70", "In -2.45 -1.71 -0.51", "In 0.53 3.62 -0.59", "In 2.59 -1.59 -0.47", "In 0.06 -1.63 0.88"], "nearest_slab_atoms_ang": ["P 2.10 1.87 -1.89", "P -1.95 -4.02 -1.81", "P 2.25 -3.93 -1.81", "P -1.85 1.77 -1.81", "In 4.28 0.36 -1.82", "In -4.05 0.31 -1.89", "In 0.20 6.26 -1.88", "In 0.18 0.10 -1.97"]}, "heaped": {"shape": "three-dimensional", "raised_atoms": 1, "distances_between_neighbours_ang": [2.87, 2.87, 2.98, 3.07, 3.37, 3.57, 3.77], "each_atom's_nearest_in_the_slab_ang": ["P 2.73, In 2.95", "In 3.19, P 3.45, P 3.58", "P 2.80, In 2.93, P 2.98", "P 2.67", "In 4.69"], "heights_over_the_clean_slab's_highest_atom_but_H_ang": [1.33, 2.71, 1.29, 1.55, 3.88], "largest_move_of_a_slab_atom_but_H_ang": 0.75, "bader_charge_e": 1.2, "atoms'_Hirshfeld_moments_muB": [0.0, 0.0, 0.0, 0.1, 0.3], "moment_of_the_cell_muB": 1.0, "highest_filled_and_lowest_empty_level_on_the_mesh_from_the_vacuum_eV": [-4.11, -3.59], "binding_within_the_cluster_lifted_off_and_frozen_eV": 6.03, "binding_of_that_frozen_cluster_to_the_slab_eV": 5.69, "distance_to_its_periodic_image_ang": 6.2, "atoms_from_its_middle_ang": ["In -1.91 -1.47 -0.82", "In 0.35 1.22 0.56", "In 0.33 3.71 -0.86", "In 1.41 -1.99 -0.60", "In -0.19 -1.47 1.72"], "nearest_slab_atoms_ang": ["P 2.36 -3.84 -2.27", "P -1.67 -3.77 -2.26", "P -1.46 2.07 -2.25", "In 0.33 6.28 -2.27", "In -3.62 0.48 -2.23", "P 2.42 2.08 -2.22", "In 0.49 0.39 -2.52"]}}, "lone_adatom": {"binding_against_the_free_atom_eV": {"r²SCAN+rVV10": 2.12, "PBEsol": 2.13, "rev-vdW-DF2": 1.98}, "in_r²SCAN+rVV10": {"each_atom's_nearest_in_the_slab_ang": ["P 2.98, P 2.99, In 3.07"], "heights_over_the_clean_slab's_highest_atom_but_H_ang": [1.33], "largest_move_of_a_slab_atom_but_H_ang": 0.52, "bader_charge_e": 0.42, "atoms'_Hirshfeld_moments_muB": [0.4], "moment_of_the_cell_muB": 1.0, "highest_filled_and_lowest_empty_level_on_the_mesh_from_the_vacuum_eV": [-4.4, -3.71]}}, "free_atom's_unpaired_electrons": {"r²SCAN+rVV10": 1.0, "PBEsol": 1.0, "rev-vdW-DF2": 1.0, "HSE06+D3(BJ)": 1.0}, "clean_slab_in_r²SCAN+rVV10": {"band_edges_from_the_vacuum_on_a_2x2_mesh_through_Gamma_eV": [-5.41, -4.07]}, "other_runs": "Those of the lone adatom, the clean slab and the other references are in this pair's record of two atoms, and each smaller cluster's in its own.", "run_times": ["relaxations with a learned potential, and not DFT, 5 runs (65 atoms): 1 to 18 s each on one shared H100.", "search for a cluster's structures on the learned potential PET-MAD-S v1.6.0 (65 atoms): 433 s on 8 vCPUs (Intel Xeon).", "search for a cluster's structures on the learned potential PET-OMat-S v1.0.0 (65 atoms): 379 s on 8 vCPUs (AMD EPYC).", "r²SCAN+rVV10 points of a first look at a cluster, in the DFT code, 8 runs (65 atoms): 10 to 11 s each on one H100.", "r²SCAN+rVV10 points of a first look at a cluster (first steps chosen on PET-OMat-S v1.0.0, corrected to them), in the DFT code, 7 runs (65 atoms): 16 to 21 s each on one H100.", "r²SCAN+rVV10 points of a first look at a cluster (first steps chosen on PET-MAD-S v1.6.0, corrected to them), in the DFT code, 7 runs (65 atoms): 17 to 20 s each on one H100.", "r²SCAN+rVV10 points that relax a cluster (first steps chosen on PET-OMat-S v1.0.0, corrected to them), in the DFT code, 2 runs (65 atoms): 13 to 23 s each on one H100.", "r²SCAN+rVV10 points that relax a cluster, in the DFT code (65 atoms): 9 s on one H100.", "r²SCAN+rVV10 points that relax a cluster, with the search for lower states (first steps chosen on PET-OMat-S v1.0.0, corrected to them), in the DFT code (65 atoms): 29 s on one H100.", "r²SCAN+rVV10 points that relax a cluster, with the search for lower states, in the DFT code (65 atoms): 15 s on one H100.", "PBEsol points that relax a cluster, with the search for lower states (first steps chosen on PET-OMat-S v1.0.0, corrected to them), in the DFT code (65 atoms): 21 s on one H100.", "rev-vdW-DF2 points that relax a cluster, with the search for lower states (first steps chosen on PET-OMat-S v1.0.0, corrected to them), in the DFT code (65 atoms): 26 s on one H100.", "r²SCAN+rVV10 single points of a cluster lifted off its slab, with the search for lower states, in the DFT code, 2 runs (5 atoms): 10 to 15 s each on one H100.", "PBEsol points that relax a cluster, with the search for lower states, in the DFT code (65 atoms): 14 s on one H100.", "rev-vdW-DF2 points that relax a cluster, with the search for lower states, in the DFT code (65 atoms): 17 s on one H100."]}